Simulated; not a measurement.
{"material": "Cmcm La₃TaO₇(110) on C2/c YNbO₄(22-1)", "family": "junctions of semiconductors and insulators", "design": {"substrate": "YNbO4", "film": "La3TaO7", "fit": 1}, "method": "One abrupt interface between two stoichiometric slabs in vacuum, at 0 K, with the film strained to the substrate. Indices are on the axes of each space group's standard setting. Each crystal was relaxed beforehand in r²SCAN+rVV10 in VASP. The learned potential PET-MAD ranked its faces and endings, and with D3 chose the arrangement, and but for magnetic metals and some other magnets set the film's thinning and inner displacements and each slab's far face, which DFT holds as they are. r²SCAN+rVV10 in our DFT code (PAW, 480 eV, dipole correction) relaxed up to 6 Å on each side of the interface, and the same atoms of each slab alone, for up to three pairs of endings. The values are those of the pair with the highest work of separation less the cost of its two cuts, which is the potential's less what the bare slabs gain in DFT. Band edges are those of the unstrained bulk crystals in HSE06, plus any spin–orbit shift from r²SCAN in VASP, lined up by the atoms' potentials in each slab's middle, and followed to the interface along any field there.", "check_against_measurements": {"summary": "The valence offsets were compared with published measurements on 103 pairs, whatever face was measured, and the conduction offsets on 40, many of them derived from measured gaps. They were 0.91 and 0.93 eV off (root mean square). Half of the valence offsets were within 0.38 eV, but 19 missed by over 1 eV, and the worst by 3.9 eV. Sorted afterwards, those with a face that is said to be made neutral by a partly filled plane, or with a warning of a field, did no better than predicting no change, and those with a gap of over 6 eV were about 1.2 eV off. The work and the dipole are unchecked. About a fifth of the library was added after this comparison: most of its magnets, ordered alloys and semimetals, every crystal of over 24 atoms, and those with Pr, Nd or a noble gas.", "properties": {"valence offset": {"bar": "missed, with a mean error in a change of 0.92 eV, against a bar of 0.35 and 1.76 for predicting no change", "least_change_taken_as_resolved": "0.95 eV"}, "conduction offset": {"bar": "missed, with a mean error in a change of 0.70 eV, against a bar of 0.35 and 1.42 for predicting no change", "least_change_taken_as_resolved": "0.95 eV"}}}, "known_limit": "Our DFT code often warns that a k-mesh, which is shifted off Γ, lacks the crystal's symmetry. For 107 bulk crystals with that warning, the HSE06 gaps were within 0.1 eV of VASP's. Its effect on the slabs is untested.", "warnings": ["Nothing tests how far the two crystals would react in time, or whether this interface could be grown. Other faces, endings or oxygen contents can give very different values."], "caution": "Some of these results are doubtful; see the notes after them.", "substrate": {"formula": "YNbO4", "space_group": "C2/c", "lattice_lengths_A": [7.042, 10.927, 5.073], "face": "(22-1)", "cells_in_the_ending": 1, "outer_planes_before_relaxing": "O, O₃ at 1.1 Å, Y₂Nb₂ at 1.7 Å, O₃ at 2.3 Å", "on_the_relaxed_bare_face": "each element's outermost atom lies at a depth of 0.0 Å for O, 1.7 Å for Nb and 1.8 Å for Y", "hse06_gap_eV": 5.18, "r2scan_rvv10_gap_without_spin_orbit_coupling_eV": 4.1, "spin_orbit_coupling_included": true, "bare_ionisation_energy_eV": 8.14, "bare_electron_affinity_eV": 2.95}, "film": {"formula": "La3TaO7", "space_group": "Cmcm", "lattice_lengths_A": [11.17, 7.529, 7.749], "face": "(110)", "cells_in_the_ending": 1, "outer_planes_before_relaxing": "O, La at 0.7 Å, La at 1.1 Å, O₃ at 1.8 Å (the cut goes through a plane of La₂, and leaves it partly filled, with La)", "on_the_relaxed_bare_face": "each element's outermost atom lies at a depth of 0.0 Å for O, 1.1 Å for La and 4.0 Å for Ta", "note": "The lattice lengths are the unstrained crystal's, and the bare levels the strained film's.", "hse06_gap_eV": 4.93, "r2scan_rvv10_gap_without_spin_orbit_coupling_eV": 3.94, "spin_orbit_coupling_included": true, "bare_ionisation_energy_eV": 5.6, "bare_electron_affinity_eV": 0.67}, "fit": "1 cell of La₃TaO₇(110) on 1 of YNbO₄(22-1), with [1-10] along [1-10], in 49.4 Å² and 150 atoms; the film is strained by −1.4% and −4.1% in the plane and +2.2% along its normal", "values": {"valence_offset_eV": 1.31, "conduction_offset_eV": 1.05, "work_of_separation_J_per_m2": 1.54, "shortest_distance_across_A": 2.28, "interface_dipole_eV": -1.23, "alignment": "staggered (type II), with the lower conduction edge in YNbO₄ and the higher valence edge in La₃TaO₇"}, "standard_errors": {}, "definitions": {"valence_offset_eV": "The film's valence edge less the substrate's.", "conduction_offset_eV": "The film's conduction edge less the substrate's.", "work_of_separation_J_per_m2": "The energy to part the interface into two relaxed slabs, with the film still strained.", "shortest_distance_across_A": "The shortest distance between an atom of the substrate and one of the film.", "interface_dipole_eV": "How far joining raises the film's levels against the substrate's, from where a common vacuum level puts them."}, "search": ["the learned potential PET-MAD, with D3's dispersion, relaxed 48 placings of 3 pairs of endings, and has a work of separation of 1.67 J/m² for this one", "YNbO₄ ends, before relaxing and in one cell of its face, in O, O₃ at 1.1 Å, Y₂Nb₂ at 1.7 Å, O₃ at 2.3 Å", "La₃TaO₇ ends, before relaxing and in one cell of its face, in O, La at 0.7 Å, La at 1.1 Å, O₃ at 1.8 Å (the cut goes through a plane of La₂, and leaves it partly filled, with La)"], "other_endings": ["in the same DFT with La₃TaO₇ ending in O, La at 0.5 Å, La at 1.0 Å, O at 1.6 Å (the cut goes through a plane of O₃, and leaves it partly filled, with O), which ranks 0.30 J/m² behind: valence offset +0.89 eV, conduction offset +0.64 eV, dipole −1.91 eV and work of separation 1.36 J/m², with a bare ionisation energy of 5.34 eV for La₃TaO₇ and O–Y nearest across (its joined cell's furthest atom, of O, moved 1.07 Å; less sure, for the start of a reaction or of mixing)", "in the same DFT with La₃TaO₇ ending in La, LaO at 0.6 Å, O₃ at 1.1 Å, LaO₃ at 2.8 Å (the cut goes through a plane of La₂, and leaves it partly filled, with La), which ranks 0.42 J/m² behind: valence offset +2.28 eV, conduction offset +2.02 eV, dipole −1.94 eV and work of separation 1.35 J/m², with a bare ionisation energy of 3.92 eV for La₃TaO₇ and O–Y nearest across (its joined cell's furthest atom, of O, moved 1.13 Å; less sure, for the start of a reaction or of mixing)"], "bonding": "shortest distance across 2.28 Å (O–Y, the film's atom first); contacts within 1.17 times their covalent radii and 0.7 Å of both atoms' shortest: O–Y 4.1 per nm² at 2.28–2.35 Å, La–O 6.1 per nm² at 2.32–3.10 Å", "structure": {"cell_A": [[6.5, 0.0, 0.0], [-0.169, 7.597, 0.0], [0.0, 0.0, 56.0]], "symbols": "O O O O Nb Y Y Nb O O O O O O O O Nb Y Y Nb O O O O O O O O Nb Y Y Nb O O O O O O O O Nb Y Y Nb O O O O O O O O Nb Y Y Nb O O O O O O O O Nb Y Y Nb O O O O O O O O Nb Y Y Nb O O O O O La La O O O O O O La Ta Ta La O O O O O O O La La La La O O O O O O O La Ta Ta La O O O O O O O La La La La O O O O O O O La Ta Ta La O O O O O O La La O", "substrate_atoms": 84, "positions_from_the_learned_potential_A": [[3.99, 3.93, 7.0], [2.47, 6.43, 8.02], [0.16, 4.36, 8.09], [0.07, 0.14, 8.23], [0.79, 6.06, 8.65], [4.32, 0.16, 8.86], [0.88, 2.3, 8.88], [4.34, 4.06, 8.68], [5.13, 2.32, 9.15], [4.9, 5.82, 9.42], [2.62, 3.67, 9.44], [2.35, 0.77, 9.93], [0.95, 5.78, 10.49], [0.58, 2.64, 11.01], [4.81, 0.52, 11.05], [4.57, 3.99, 11.38], [5.34, 2.29, 11.63], [2.25, 4.2, 11.67], [5.52, 6.06, 11.74], [2.49, 0.39, 11.78], [3.14, 6.29, 12.15], [3.09, 2.11, 12.36], [0.78, 0.11, 12.4], [0.33, 4.56, 12.96], [5.57, 2.01, 13.43], [5.12, 6.5, 13.98], [2.81, 4.44, 14.02], [2.77, 0.3, 14.23], [3.39, 6.18, 14.57], [0.4, 0.49, 14.65], [3.68, 2.39, 14.7], [0.52, 4.29, 14.78], [1.32, 2.57, 15.12], [1.1, 6.04, 15.33], [5.29, 3.98, 15.37], [5.01, 0.87, 15.92], [3.58, 5.91, 16.39], [3.3, 2.8, 16.94], [0.99, 0.74, 16.97], [0.77, 4.2, 17.19], [1.57, 2.49, 17.53], [4.91, 4.39, 17.61], [1.69, 6.29, 17.66], [5.2, 0.6, 17.74], [5.83, 6.48, 18.08], [5.78, 2.34, 18.29], [3.47, 0.28, 18.33], [3.02, 4.77, 18.87], [1.76, 2.22, 19.35], [1.31, 6.7, 19.89], [5.5, 4.64, 19.93], [5.45, 0.51, 20.15], [6.08, 6.39, 20.48], [3.09, 0.69, 20.57], [6.37, 2.59, 20.61], [3.21, 4.5, 20.7], [4.0, 2.78, 21.04], [3.79, 6.24, 21.25], [1.48, 4.18, 21.29], [1.2, 1.07, 21.83], [6.25, 6.12, 22.32], [6.0, 2.96, 22.86], [3.66, 0.96, 22.92], [3.43, 4.39, 23.13], [4.27, 2.7, 23.45], [1.09, 4.59, 23.51], [4.35, 6.49, 23.59], [1.37, 0.8, 23.64], [1.97, 6.7, 24.04], [1.94, 2.49, 24.32], [6.17, 0.45, 24.33], [5.65, 4.92, 24.72], [4.47, 2.41, 25.29], [3.91, 6.93, 25.85], [1.68, 4.77, 25.84], [1.62, 0.73, 26.44], [2.18, 6.53, 26.48], [5.72, 0.83, 26.5], [2.61, 2.81, 26.58], [5.87, 4.65, 26.55], [0.22, 3.01, 27.24], [-0.09, 6.33, 27.15], [4.27, 4.3, 27.35], [2.45, 6.26, 28.24], [0.09, 5.71, 49.0], [1.21, 4.31, 47.92], [4.96, 6.44, 47.73], [2.82, 5.75, 47.33], [5.39, 1.02, 46.78], [5.56, 4.24, 46.85], [-0.14, 6.42, 45.54], [1.55, 1.06, 45.42], [1.43, 4.14, 45.45], [3.38, 2.54, 45.3], [6.03, 4.52, 44.97], [6.17, 0.72, 45.05], [2.43, 6.4, 44.95], [4.26, 0.41, 44.47], [4.16, 4.76, 44.52], [5.83, 2.61, 44.52], [0.05, 0.41, 43.09], [-0.03, 4.83, 43.08], [3.08, 2.6, 43.03], [2.77, 6.38, 42.58], [0.85, 2.61, 42.38], [4.07, 4.5, 41.9], [4.15, 0.7, 41.9], [0.78, 6.4, 41.42], [5.37, 2.62, 41.22], [5.06, 6.42, 40.87], [1.72, 1.01, 40.65], [1.63, 4.19, 40.65], [2.28, 6.41, 39.18], [4.01, 1.0, 39.12], [3.93, 4.21, 39.14], [5.76, 2.61, 38.91], [2.04, 4.5, 38.71], [2.12, 0.7, 38.71], [4.82, 6.4, 38.51], [0.23, 0.41, 38.3], [0.14, 4.8, 38.29], [1.8, 2.6, 38.24], [2.52, 0.4, 36.77], [2.45, 4.81, 36.78], [5.52, 2.59, 36.55], [5.2, 6.38, 36.2], [3.29, 2.61, 36.0], [0.01, 4.5, 35.52], [0.09, 0.7, 35.52], [3.22, 6.4, 35.04], [1.37, 2.58, 34.79], [0.99, 6.43, 34.43], [4.22, 1.03, 34.36], [4.15, 4.24, 34.39], [4.73, 6.44, 32.87], [-0.01, 0.95, 32.87], [6.4, 4.23, 33.06], [1.61, 2.63, 32.44], [4.49, 4.51, 32.42], [4.62, 0.74, 32.44], [0.69, 6.32, 32.14], [2.72, 0.33, 32.0], [2.61, 4.88, 32.1], [4.14, 2.65, 31.93], [5.02, 0.62, 30.53], [5.4, 4.82, 30.75], [1.24, 2.14, 30.07], [5.64, 2.82, 29.52], [2.85, 0.51, 29.56], [4.11, 1.6, 27.98]], "relaxed_positions_A": [[3.99, 3.93, 7.0], [2.47, 6.43, 8.02], [0.16, 4.36, 8.09], [0.07, 0.14, 8.23], [0.79, 6.06, 8.65], [4.32, 0.16, 8.86], [0.88, 2.3, 8.88], [4.34, 4.06, 8.68], [5.13, 2.32, 9.15], [4.9, 5.82, 9.42], [2.62, 3.67, 9.44], [2.35, 0.77, 9.93], [0.95, 5.78, 10.49], [0.58, 2.64, 11.01], [4.81, 0.52, 11.05], [4.57, 3.99, 11.38], [5.34, 2.29, 11.63], [2.25, 4.2, 11.67], [5.52, 6.06, 11.74], [2.49, 0.39, 11.78], [3.14, 6.29, 12.15], [3.09, 2.11, 12.36], [0.78, 0.11, 12.4], [0.33, 4.56, 12.96], [5.57, 2.01, 13.43], [5.12, 6.5, 13.98], [2.81, 4.44, 14.02], [2.77, 0.3, 14.23], [3.39, 6.18, 14.57], [0.4, 0.49, 14.65], [3.68, 2.39, 14.7], [0.52, 4.29, 14.78], [1.32, 2.57, 15.12], [1.1, 6.04, 15.33], [5.29, 3.98, 15.37], [5.01, 0.87, 15.92], [3.58, 5.91, 16.39], [3.3, 2.8, 16.94], [0.99, 0.74, 16.97], [0.77, 4.2, 17.19], [1.57, 2.49, 17.53], [4.91, 4.39, 17.61], [1.69, 6.29, 17.66], [5.2, 0.6, 17.74], [5.83, 6.48, 18.08], [5.78, 2.34, 18.29], [3.47, 0.28, 18.33], [3.02, 4.77, 18.87], [1.76, 2.22, 19.35], [1.31, 6.7, 19.89], [5.5, 4.64, 19.93], [5.45, 0.51, 20.15], [6.08, 6.39, 20.48], [3.09, 0.69, 20.57], [6.37, 2.59, 20.61], [3.21, 4.5, 20.7], [4.0, 2.78, 21.04], [3.79, 6.24, 21.25], [1.48, 4.18, 21.29], [1.2, 1.07, 21.83], [6.26, 6.13, 22.31], [6.01, 2.95, 22.85], [3.68, 0.97, 22.9], [3.43, 4.39, 23.1], [4.28, 2.7, 23.46], [1.09, 4.58, 23.53], [4.34, 6.5, 23.6], [1.36, 0.81, 23.65], [1.97, 6.7, 24.0], [1.96, 2.5, 24.3], [6.15, 0.47, 24.31], [5.64, 4.9, 24.69], [4.47, 2.43, 25.3], [3.91, 6.94, 25.84], [1.68, 4.77, 25.81], [1.6, 0.72, 26.34], [2.17, 6.52, 26.48], [5.7, 0.83, 26.51], [2.6, 2.8, 26.61], [5.84, 4.64, 26.53], [0.22, 3.02, 27.21], [-0.09, 6.32, 27.11], [4.24, 4.33, 27.32], [2.41, 6.27, 28.24], [0.17, 5.72, 49.06], [1.29, 4.32, 47.98], [5.04, 6.45, 47.79], [2.9, 5.77, 47.38], [5.46, 1.03, 46.83], [5.64, 4.25, 46.9], [-0.07, 6.43, 45.6], [1.62, 1.07, 45.48], [1.5, 4.15, 45.51], [3.46, 2.55, 45.35], [6.11, 4.53, 45.02], [6.25, 0.73, 45.1], [2.51, 6.41, 45.0], [4.33, 0.42, 44.53], [4.23, 4.77, 44.58], [5.91, 2.63, 44.57], [0.12, 0.42, 43.14], [0.05, 4.84, 43.13], [3.16, 2.61, 43.08], [2.84, 6.39, 42.63], [0.93, 2.62, 42.44], [4.15, 4.52, 41.96], [4.23, 0.71, 41.96], [0.86, 6.41, 41.47], [5.45, 2.63, 41.28], [5.13, 6.43, 40.92], [1.8, 1.02, 40.7], [1.71, 4.21, 40.7], [2.35, 6.42, 39.24], [4.09, 1.01, 39.17], [4.01, 4.22, 39.19], [5.83, 2.62, 38.96], [2.12, 4.51, 38.77], [2.2, 0.71, 38.76], [4.9, 6.41, 38.57], [0.31, 0.42, 38.35], [0.22, 4.81, 38.35], [1.88, 2.61, 38.3], [2.59, 0.42, 36.82], [2.52, 4.82, 36.83], [5.6, 2.6, 36.61], [5.28, 6.39, 36.25], [3.37, 2.62, 36.06], [0.08, 4.52, 35.58], [0.17, 0.71, 35.57], [3.3, 6.41, 35.09], [1.44, 2.59, 34.82], [1.07, 6.45, 34.46], [4.28, 1.05, 34.37], [4.22, 4.24, 34.39], [4.8, 6.46, 32.89], [0.08, 0.97, 32.88], [6.49, 4.24, 33.09], [1.7, 2.65, 32.49], [4.57, 4.52, 32.45], [4.71, 0.76, 32.48], [0.77, 6.32, 32.19], [2.79, 0.35, 32.01], [2.7, 4.89, 32.08], [4.24, 2.66, 31.93], [5.11, 0.64, 30.54], [5.53, 4.81, 30.77], [1.33, 2.15, 30.05], [5.71, 2.81, 29.58], [2.94, 0.51, 29.61], [4.12, 1.62, 27.96]], "largest_force_eV_per_A": 0.071}, "notes_on_the_results": {"warnings": ["In the slab of La₃TaO₇, the elements' potentials have shifted from the bulk's by amounts that differ by 0.31 eV, and their mean places its edges.", "La₃TaO₇'s bare levels, and so the dipole, are those of its partly filled plane, and may be far from a real surface's. So may the line-up, where the crystals hardly bond."]}, "run_times": ["structure search with the learned potential PET-MAD and D3 (150 atoms): 456 s on 16 vCPUs (AMD EPYC).", "r²SCAN+rVV10 potentials and edges of a bulk crystal in our DFT code, 2 runs (12 to 22 atoms): 5 to 7 s each on 16 vCPUs (AMD EPYC).", "HSE06 band edges of a bulk crystal in our DFT code (12 atoms): 24 s on 16 vCPUs (Intel Xeon).", "HSE06 band edges of a bulk crystal in our DFT code (22 atoms): 7 s on 60 vCPUs (AMD EPYC).", "r²SCAN+rVV10 relaxation of a slab in our DFT code, 8 runs (66 to 150 atoms): 54 to 1,036 s each on 16 vCPUs (AMD EPYC, Intel Xeon).", "r²SCAN+rVV10 single point of a slab in our DFT code, 7 runs (66 to 150 atoms): 69 to 471 s each on 16 vCPUs (AMD EPYC, Intel Xeon)."]}